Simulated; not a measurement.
{"formula": "BiAu3O6", "space_group": "C2/m", "property": "elastic stiffness", "method": {"name": "r²SCAN, from the stresses under strains of about 1% with the atoms relaxed, at 0 K", "program": "dft", "known_error": "In our tests of r²SCAN on semiconductors and insulators without moments, the bulk modulus was typically 6% from the measured one (167 crystals), and the shear modulus 4%, mostly too high (57)."}, "notes": ["The constants are the independent ones, in Voigt's notation, with x along a and y in the plane of a and b.", "The first three moduli are a polycrystal's, as Hill's means of Reuss's and Voigt's bounds, and they give the sound speeds and the Debye temperature. The hydrostatic bulk modulus is a single crystal's, in the limit of zero pressure. The minimum conductivity is Cahill's estimate of what vibrations alone would carry in the same solid fully disordered, at high temperature, and isn't the crystal's.", "An elastically stable crystal can still have unstable vibrations.", "The values leave out spin–orbit coupling."], "caution": "Some of these results are doubtful; see the notes after them.", "structure": {"cell": {"a": 10.255, "b": 6.961, "c": 4.102, "beta": 94.91}, "sites": [["Bi", "2a", 0, 0, 0], ["Au", "2b", 0, 0.5, 0], ["Au", "4f", 0.25, 0.25, 0.5], ["O", "4i", 0.1521, 0, 0.555], ["O", "8j", 0.1233, 0.286, 0.1115]], "relaxed_in": "r²SCAN", "starting_structure": "a guess, made by putting other elements into another crystal's structure, and relaxing or resizing it with learned potentials"}, "values": {"bulk_modulus_GPa": 106, "shear_modulus_GPa": 33.4, "young_modulus_GPa": 90.6, "poisson_ratio": 0.36, "elastically_stable": true, "elastic_constants_GPa": {"C11": 165, "C12": 90.1, "C13": 97.3, "C22": 244, "C23": 76.3, "C33": 107, "C44": 34.8, "C55": 37.3, "C66": 56.0, "C15": 35.2, "C25": -7.4, "C35": 14.2, "C46": 29.4}, "density_g_per_cm3": 10.2, "hydrostatic_bulk_modulus_GPa": 95.9, "bulk_modulus_bounds_GPa": [95.9, 116], "shear_modulus_bounds_GPa": [24.3, 42.5], "universal_anisotropy_index": 3.9, "bulk_over_shear_modulus": 3.17, "young_moduli_along_x_y_z_GPa": [57.1, 165, 46.7], "linear_compressibilities_along_x_y_z_per_TPa": [2.4, 0.81, 7.21], "longitudinal_sound_speed_km_per_s": 3.84, "transverse_sound_speed_km_per_s": 1.81, "mean_sound_speed_km_per_s": 2.04, "debye_temperature_K": 248, "minimum_lattice_thermal_conductivity_W_per_m_K": 0.7}, "ground_state": {"method": "r²SCAN", "program": "dft", "energy_above_hull_meV_per_atom": 0, "magnetic_order": "none"}, "notes_on_the_results": {"notes": ["The crystal is so anisotropic that its polycrystal's shear modulus, and what follows from that, is only a rough guide.", "The remaining notes are on the crystal's structure and ground state.", "The crystal's relaxation began in space group P-1 with 10 atoms in the primitive cell, and ended within 0.03 Å of the higher symmetry of space group C2/m.", "In r²SCAN, a gap as narrow as this crystal's is often half the real one, or less."]}, "run_times": {"this_property": ["r²SCAN relaxation in a fixed cell for the elastic constants, 13 runs (10 atoms, 1,500 k-points): from 70 s (1 step) to 3.6 min (5 steps) on 16 vCPUs (AMD EPYC), summing to 37 min.", "r²SCAN single point for the elastic constants (10 atoms, 1,500 k-points): 49 s on 16 vCPUs (AMD EPYC).", "Together these used 10 vCPU-hours."]}}